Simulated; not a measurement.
{"formula": "YAg2Al3", "space_group": "P6/mmm", "property": "plasma frequency and Fermi velocity", "method": {"name": "r²SCAN", "program": "The DFT code and BoltzTraP2 26.3.1", "known_error": "In our tests on 28 metals, its plasma frequencies missed the measured ones by 13% in the median and were mostly too high, most of all in the magnets Fe and FeSn, at 1.7 and 2.6 times the measured."}, "notes": ["BoltzTraP2 interpolated the bands from 363 irreducible k-points. The sums over the Fermi surface are at 300 K, without spin–orbit coupling. The plasma frequency is Drude's, unscreened. All electrons are taken to have one mean free path λ, which isn't calculated. Correlations that make electrons heavier are left out."], "values": {"plasma_frequency_eV": 4.38, "rms_fermi_velocity_1e5_m_per_s": 7.72, "resistivity_times_mean_free_path_1e-16_ohm_m2": 20.3, "lowest_plasma_frequency_eV": 4.14, "highest_plasma_frequency_eV": 4.5, "resistivity_times_mean_free_path_along_best_axis_1e-16_ohm_m2": 18.4, "resistivity_times_mean_free_path_along_worst_axis_1e-16_ohm_m2": 25.3}, "structure": {"cell": {"a": 5.453, "c": 4.343}, "sites": [["Y", "1a", 0, 0, 0], ["Ag", "2c", "1/3", "2/3", 0], ["Al", "3g", 0.5, 0, 0.5]], "relaxed_in": "r²SCAN", "starting_structure": "a guess, made by putting other elements into another crystal's structure, and relaxing or resizing it with learned potentials"}, "ground_state": {"method": "r²SCAN", "program": "dft", "energy_above_hull_meV_per_atom": 0, "magnetic_order": "none"}, "notes_on_the_results": {"notes": ["The plasma frequency is 4.50 eV in the ab plane and 4.14 along c, with a root mean square of 4.38. On their own k-mesh, these sums have 0.23 states per eV and atom at the Fermi level.", "The resistivity times λ is 18.4 × 10⁻¹⁶ Ω m² in the ab plane and 25.3 along c, with a harmonic mean of 20.3."]}, "run_times": {"this_property": ["r²SCAN single point with band energies, 4 runs (6 atoms, 441 k-points): from 7 s (bands at 72 k-points) to 13 s (bands at 320 k-points) on 4 vCPUs (AMD EPYC), summing to 43 s.", "r²SCAN single point with band energies (6 atoms, 441 k-points, bands at 363 k-points): 6 s on 16 vCPUs (AMD EPYC).", "BoltzTraP2, band interpolation and Boltzmann transport, 3 runs (6 atoms, 5 bands): from 9 s (152 irreducible k-points) to 14 s (363 irreducible k-points) on 4 vCPUs (Intel Xeon), summing to 35 s.", "Together these used 6.8 vCPU-minutes."]}}